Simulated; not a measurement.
{"film": "amorphous InGaZnO₄ (cooled at 3 K/ps)", "defect": "one added O", "series": "Added O atoms in amorphous InGaZnO₄ (cooled at 3 K/ps), from site to site", "method": "Plane-wave PAW DFT in our DFT code, at the one k-point (¼, ¼, ¼) and at the film's own fixed lattice. r²SCAN found the structures, with the middle of a smooth cutoff at 330 eV in the searches and then at 540 eV. HSE06, DD-PBE0 and HISS are single points at those structures, at 510 eV. DD-PBE0 has 1/ε∞ = 0.275 of exact exchange, by the film's calculated ε∞, and HISS is a double range-separated hybrid. An even number of electrons was relaxed without spin, and then tested for a lower magnetic state in r²SCAN, but in the hybrids only at a peroxide's saddles with a narrow gap. \"HSE06, relaxed\" is no single point, but has each structure converged again in HSE06. At each charge DFT relaxed starting structures about the site. Where a first round of those gave a form of the wanted sort, with an even number of electrons, a learned potential proposed more. The lowest form of that sort was taken, which needn't be the lowest in the cell. Where hops were searched, it then settled, step by step, into any lower minimum that it reaches with its charge kept, either over less than 0.2 eV or, if that minimum is no hop away, by a way no higher than its lowest hop. The film wasn't annealed about it. At −2 the added O is an oxide ion like the rest, and is taken to be the one that is left over when all O are matched to the perfect film's sites by the least movement. At 0 two O are bonded, as a peroxide. The first starts lay within about 3.5 Å of the chosen O, and were followed wherever they relaxed to. The charge −1, which has one hole within 4.2 Å of the added O, was searched from their forms. A single hole counts as trapped if two atoms have at least 0.45 of its spin in r²SCAN, by Hirshfeld's moments. r²SCAN tends to spread a hole, and to distort the film too little about it. It may find none where a hybrid would, and the hybrids' single points may bind one too weakly. That, or a missed form, would make the correlation energy U too low. So a hole was also relaxed in HSE06 directly, with the metals pushed back from one O near the defect, and the spin set there. It began from r²SCAN's lowest minimum, or from the form with no hole, and r²SCAN's starts may include its result. In \"HSE06, relaxed\", levels and comparisons between sites take the lower of the two forms, unless that hole went over 4.2 Å away. Where it's over 0.1 eV the lower, those comparisons leave out the other methods' values that involve this charge, as a film's means always do. They leave out those values in every method where HSE06's hole didn't stay at the defect, and r²SCAN's lies over 0.2 eV above one that spread or went elsewhere. A hop moves the defect by over 1.5 Å, or changes which anions are bonded to each other. It keeps its charge all the way, and in r²SCAN has a barrier back of at least 0.15 eV. Ways on which the charge leaves for a band weren't aimed at, and don't count. An oxide ion often moves by pushing on the next, so any O within 3 Å of it may make that move. But where the spare's own place moves no more than 1.5 Å, it's called a rearrangement, and isn't ranked among the ion's hops. A peroxide's paths were searched without spin, so a lower one on which its two holes part would be missed. A hop's barrier is r²SCAN's highest saddle over the start, with no zero-point energy or correction for images. Where it has several, those within 0.1 eV of that one were tested too, and some lower ones, as where its prefactor is large. So was every saddle at which a peroxide's bond is over 1.6 Å long, or shared with a third O, as the hybrids raise those. Its rate adds the waiting time over any of them that lengthens the wait by a quarter or more in some method. An untested one may still be the slowest. A rate is along that one way, and counts no time in any minimum but the start. A hop's end may fall further. A single hop may be undone, so these aren't the activation energies of diffusion. Climbing-image nudged elastic bands (NEBs) ran towards the likeliest neighbouring minima. A saddle was sought at each hump, and any that converged was relaxed down both sides, until saddles, or NEBs with no hump, joined the two ends, or a few rounds had run. The lowest hops found are given, with each sort of end in turn. Rates are from harmonic transition-state theory with quantum modes and no thermal expansion, times Skodje and Truhlar's tunnelling factor for a parabolic barrier. A prefactor is one saddle's rate divided by exp(−barrier/kT), so it includes the zero-point energy, which the barrier leaves out. Every method's rate has r²SCAN's prefactor, in which any other mode within 15 cm⁻¹ of zero counts as 15. The modes are the whole cell's, at the lower cutoff. Structures and charges are r²SCAN's. A way that was still unjoined after a few rounds of NEBs was dropped, unless those put it under every joined hop, in which case more were run. In, Ga and Zn count as bonded to O, F or N within 2.65, 2.35 and 2.5 Å, and to Cl within 0.35 more. Two anions are bonded within 2.1 Å, or 2.3 with Cl. A metal's count of O leaves out an added O₂. Its bond to O is broken or made if it passes that length by 0.15 Å on both sides.", "film's_making": "The film is modelled by 8 cubic, periodic and stoichiometric cells of 168 atoms, with no surface and no hydrogen of their own. A learned potential cooled each from a melt, at 3 K/ps from 1,900 to 700 K, at no pressure. r²SCAN relaxed the cells to zero pressure, though a cube keeps a shear stress of about 1 GPa, and aged them: it put a vacancy (neutral, and +2) or a proton at each O, or a hydride beside each metal atom, relaxed, undid that and relaxed again, and kept any form that was over 0.04 eV lower with no O–O or metal–metal bond. A wider search can still find lower ones. A sputtered or ALD film isn't made so, and its structure may differ.", "known_errors": "At 14 sites of seven such defects in two compositions, r²SCAN's search was repeated with about twice the starts and paths. Two, of F and Cl in an O's place, found lower starts and hadn't ended. Of the others' 14 lowest barriers, eight stayed within 0.05 eV, and six fell, by 3 to 23%, so a lower hop is often missed. Converged again in cells four times as large, in r²SCAN at the lower cutoff, 13 barriers moved by 0.06 eV (root mean square; 4% of their mean), and one of them by about 20%. Another, which moves 26 atoms, didn't converge there. At the same structures, 94 r²SCAN barriers, none of them O₂'s, differed in VASP by 0.05 eV (root mean square; 4% of their mean), and the oxide ion's by 9%. Against the RPA at the same structures, 131 barriers of F, Cl, N₂ and the oxide ion differed by 8% in r²SCAN, 4% in HSE06, 5% in DD-PBE0 and 14% in HISS (root mean squares, over their mean of 1.3 eV). But 31 of a peroxide were on average 5% under the RPA's in r²SCAN, and 28% over it in HSE06, 33% in DD-PBE0 and 55% in HISS. These defects' prefactors weren't tested, and nor was the harmonic approximation.", "lab_check": "We know of no measured barrier or rate that is surely this defect's, so these values are unchecked.", "cell": {"atoms": "In24 Ga24 Zn24 O96", "side_Å": 12.9, "film's_density_g/cm³": 5.88}, "site": "cell 6, site 148, an O that was chosen at random, apart from its cell's others", "charges": [{"charge": "−2", "start": {"it_is": "an oxide ion", "its_anions": [{"atom": "O", "its_metals_(and_how_many_O_each_has)": "Ga at 1.92 Å (5 O), Zn at 2.02 Å (5 O), Ga at 2.04 Å (5 O), Zn at 2.06 Å (5 O)", "Bader_charge_e": -1.31}]}, "other_charges'_lowest_forms,_with_electrons_at_the_conduction_edge": {"0": {"away_Å": 6.3, "over_this_start,_with_that_move_but_no_barrier_eV": {"r²SCAN": 0.96, "HSE06": 1.25, "DD-PBE0": 2.06, "HISS": 2.07, "HSE06, relaxed": 1.3}}, "−1": {"away_Å": 0.1, "over_this_start,_with_that_move_but_no_barrier_eV": {"r²SCAN": 0.63, "HSE06": 0.98, "DD-PBE0": 1.38, "HISS": 1.4, "HSE06, relaxed": 0.95}}}, "search": "22 relaxations at neighbouring places, 19 NEBs and 21 saddles, some of which may be the same", "hops": [{"hop": "the spare oxide ion moves on", "the_spare's_place_moves,_whichever_O_takes_it,_by_Å": 3.08, "saddles_on_the_way": 1, "film's_change": {"furthest_move": "O by 1.68 Å", "move_over_0.5_Å": "2 O and 1 Zn", "bonds_broken": "2 Zn–O", "bonds_made": "1 In–O"}, "saddle": {"its_unstable_mode_moves_most": "O", "moving_O's_metals": "Ga at 1.86 Å (5 O), Ga at 1.93 Å (5 O), Zn at 1.96 Å (5 O), Zn at 2.47 Å (5 O)", "atoms_within_3.5_Å_of_the_moving_O_xyz": "O 0.00 0.00 0.00; Ga 1.36 -1.22 0.35; Ga 0.51 0.79 -1.69; Zn -1.86 0.59 0.06; Zn -0.29 0.18 2.44; O 1.66 -0.99 -1.63; O -1.10 1.80 -1.47; O 0.49 -1.57 2.06; O 2.76 -0.06 0.83; O -2.05 1.03 1.96; O 2.25 1.70 -1.42; O -2.90 -0.76 -1.02; O 0.85 3.05 1.13", "imaginary_wavenumber_cm⁻¹": 87}, "end": {"it_is": "an oxide ion", "its_anions": [{"atom": "O", "its_metals_(and_how_many_O_each_has)": "Zn at 1.88 Å (3 O), Ga at 2.04 Å (5 O), In at 2.19 Å (6 O), Ga at 2.21 Å (5 O)", "Bader_charge_e": -1.3}]}, "end_over_the_start_eV": {"r²SCAN": 0.17, "HSE06": 0.2, "DD-PBE0": 0.21, "HISS": 0.25, "HSE06, relaxed": 0.19}, "barrier_eV": {"r²SCAN": 0.39, "HSE06": 0.38, "DD-PBE0": 0.39, "HISS": 0.41, "HSE06, relaxed": 0.39}, "barrier's_range_across_methods": {"eV": 0.03, "percent_of_their_mean": 7}, "zero-point_change_eV": -0.01, "rates": {"100 °C": {"prefactor_THz": 5.6, "log10_of_the_rate_per_second": {"r²SCAN": 7.5, "HSE06": 7.6, "DD-PBE0": 7.5, "HISS": 7.2, "HSE06, relaxed": 7.5}, "range_in_decades": 0.4}, "250 °C": {"prefactor_THz": 5.7, "log10_of_the_rate_per_second": {"r²SCAN": 9.0, "HSE06": 9.1, "DD-PBE0": 9.0, "HISS": 8.8, "HSE06, relaxed": 9.0}, "range_in_decades": 0.3}, "400 °C": {"prefactor_THz": 5.7, "log10_of_the_rate_per_second": {"r²SCAN": 9.9, "HSE06": 9.9, "DD-PBE0": 9.9, "HISS": 9.7, "HSE06, relaxed": 9.8}, "range_in_decades": 0.2}}}, {"hop": "the spare oxide ion moves on", "the_spare's_place_moves,_whichever_O_takes_it,_by_Å": 3.47, "saddles_on_the_way": 3, "film's_change": {"furthest_move": "O by 2.03 Å", "move_over_0.5_Å": "5 O, 2 Zn and 1 Ga", "bonds_broken": "1 In–O and 4 Zn–O", "bonds_made": "2 In–O and 2 Zn–O"}, "saddle": {"its_unstable_mode_moves_most": "O", "moving_O's_metals": "Ga at 1.79 Å (5 O), Zn at 1.95 Å (6 O)", "atoms_within_3.5_Å_of_the_moving_O_xyz": "O 0.00 0.00 0.00; Ga 1.68 -0.62 0.14; Zn -0.57 -0.11 1.86; O -1.99 -0.94 -1.56; O 1.38 -0.67 2.25; O -1.82 -1.92 0.91; In -0.89 -2.56 -0.82; Ga -2.90 -0.56 0.04; O 2.46 -0.76 -1.63; O 1.67 -2.52 0.47; O -0.61 2.15 2.36; O -2.91 0.38 1.64; O 3.39 0.37 0.51", "imaginary_wavenumber_cm⁻¹": 65}, "end": {"it_is": "an oxide ion", "its_anions": [{"atom": "O", "its_metals_(and_how_many_O_each_has)": "Ga at 1.83 Å (5 O), Zn at 1.94 Å (4 O), In at 2.13 Å (5 O)", "Bader_charge_e": -1.25}]}, "end_over_the_start_eV": {"r²SCAN": 0.02, "HSE06": -0.13, "DD-PBE0": -0.17, "HISS": -0.38, "HSE06, relaxed": -0.13}, "barrier_eV": {"r²SCAN": 0.53, "HSE06": 0.46, "DD-PBE0": 0.44, "HISS": 0.36, "HSE06, relaxed": 0.43}, "barrier's_range_across_methods": {"eV": 0.17, "percent_of_their_mean": 39}, "zero-point_change_eV": 0.02, "other_saddles_that_slow_it": [{"over_r²SCAN's_highest_eV": {"r²SCAN": -0.02, "HSE06": 0.0, "DD-PBE0": 0.01, "HISS": 0.03}, "imaginary_wavenumber_cm⁻¹": 43, "zero-point_change_eV": 0.02, "prefactor_THz": {"100 °C": 4.6, "250 °C": 5.4, "400 °C": 5.7}}, {"over_r²SCAN's_highest_eV": {"r²SCAN": -0.05, "HSE06": -0.12, "DD-PBE0": -0.14, "HISS": -0.24}, "imaginary_wavenumber_cm⁻¹": 125, "zero-point_change_eV": 0.06, "prefactor_THz": {"100 °C": 2.4, "250 °C": 3.4, "400 °C": 4.0}}], "rates": {"100 °C": {"prefactor_THz": 11.0, "log10_of_the_rate_per_second": {"HSE06": 6.3, "DD-PBE0": 6.5, "HISS": 7.3, "HSE06, relaxed": 6.7}, "range_in_decades": 1.0}, "250 °C": {"prefactor_THz": 13.0, "log10_of_the_rate_per_second": {"HSE06": 8.2, "DD-PBE0": 8.3, "HISS": 8.9, "HSE06, relaxed": 8.4}, "range_in_decades": 0.7}, "400 °C": {"prefactor_THz": 15.0, "log10_of_the_rate_per_second": {"HSE06": 9.2, "DD-PBE0": 9.3, "HISS": 9.7, "HSE06, relaxed": 9.4}, "range_in_decades": 0.6}}, "notes": ["At the saddle, in r²SCAN, the highest filled level lies over the conduction edge or within 0.3 eV of it, so in a larger cell the band may take its electrons.", "Its rates count the other saddles given too, while the barrier and the prefactor beside them are those of r²SCAN's highest alone. A height over it is from single points at both saddles, as the search left them, with spin tested only at a narrow gap. Relaxed HSE06 takes HSE06's."]}], "barriers_of_the_other_hops_that_were_found,_in_r²SCAN_at_the_lower_cutoff_eV": [0.79, 1.0, 1.1, 1.37], "notes": ["r²SCAN's search also met a minimum 0.22 eV under the start, with the defect 3.8 Å away and 13 of the atoms moved by over 0.5 Å. That may be a gain of the film's own."]}, {"charge": "0", "start": {"it_is": "a peroxide ion", "bonds": ["O–O at 1.449 Å"], "its_anions": [{"atom": "O", "its_metals_(and_how_many_O_each_has)": "Ga at 1.92 Å (4 O), In at 2.22 Å (6 O)", "Bader_charge_e": -0.69}, {"atom": "O", "its_metals_(and_how_many_O_each_has)": "Ga at 1.94 Å (6 O), In at 2.14 Å (5 O)", "Bader_charge_e": -0.72}]}, "other_charges'_lowest_forms,_with_electrons_at_the_conduction_edge": {"−1": {"away_Å": 6.3, "over_this_start,_with_that_move_but_no_barrier_eV": {"r²SCAN": -0.33, "HSE06": -0.27, "DD-PBE0": -0.67, "HISS": -0.67, "HSE06, relaxed": -0.35}}, "−2": {"away_Å": 6.3, "over_this_start,_with_that_move_but_no_barrier_eV": {"r²SCAN": -0.96, "HSE06": -1.25, "DD-PBE0": -2.06, "HISS": -2.07, "HSE06, relaxed": -1.3}}}, "search": "36 relaxations at neighbouring places, 12 NEBs and 16 saddles, some of which may be the same", "hops": [{"hop": "the O–O bond passes to another pair of O", "saddles_on_the_way": 2, "film's_change": {"furthest_move": "O by 1.91 Å", "move_over_0.5_Å": "3 O", "bonds_broken": "1 In–O and 2 Ga–O", "bonds_made": "3 In–O and 1 Ga–O"}, "saddle": {"its_unstable_mode_moves_most": "O", "bonds": ["O–O at 1.958 Å", "O–O at 1.940 Å"], "its_anions": [{"atom": "O", "its_metals_(and_how_many_O_each_has)": "Ga at 1.84 Å (4 O), Zn at 1.95 Å (4 O), In at 2.57 Å (6 O)", "Bader_charge_e": -1.05}, {"atom": "O", "its_metals_(and_how_many_O_each_has)": "In at 2.21 Å (5 O), In at 2.41 Å (7 O)", "Bader_charge_e": -0.65}, {"atom": "O", "its_metals_(and_how_many_O_each_has)": "Ga at 1.90 Å (4 O), Ga at 2.06 Å (6 O), In at 2.29 Å (7 O)", "Bader_charge_e": -1.08}], "moving_O's_metals": "In at 2.21 Å (5 O), In at 2.41 Å (7 O)", "atoms_within_3.5_Å_of_the_moving_O_xyz": "O 0.00 0.00 0.00; O 1.32 -0.69 -1.24; O -1.50 0.68 1.06; In 1.62 0.04 1.50; In -0.68 -1.80 -1.45; Ga -1.38 -0.85 2.07; Zn -2.40 0.87 -0.66; O -1.48 -2.21 0.81; O -1.93 -0.29 -2.10; Ga 1.68 0.87 -2.25; O 1.80 2.07 1.11; O 0.26 -0.88 2.88; O 2.13 -2.04 1.20; O 0.46 2.23 -2.39; O 0.70 -3.27 -0.76; Ga 2.52 -2.29 -0.71", "imaginary_wavenumber_cm⁻¹": 346}, "end": {"it_is": "a peroxide ion", "bonds": ["O–O at 1.514 Å"], "its_anions": [{"atom": "O", "its_metals_(and_how_many_O_each_has)": "Ga at 1.89 Å (4 O), Zn at 2.02 Å (5 O)", "Bader_charge_e": -0.8}, {"atom": "O", "its_metals_(and_how_many_O_each_has)": "In at 2.22 Å (6 O), Zn at 2.46 Å (5 O), In at 2.59 Å (7 O)", "Bader_charge_e": -0.67}]}, "end_over_the_start_eV": {"r²SCAN": 0.6, "HSE06": 0.73, "DD-PBE0": 0.74, "HISS": 0.79}, "barrier_eV": {"r²SCAN": 1.03, "HSE06": 1.48, "DD-PBE0": 1.54, "HISS": 1.8, "HSE06, relaxed": 1.49}, "barrier's_range_across_methods": {"eV": 0.78, "percent_of_their_mean": 53}, "zero-point_change_eV": -0.04, "rates": {"100 °C": {"prefactor_THz": 25.0, "log10_of_the_rate_per_second": {"r²SCAN": -0.5, "HSE06": -6.6, "DD-PBE0": -7.5, "HISS": -11.0, "HSE06, relaxed": -6.7}, "range_in_decades": 10.5}, "250 °C": {"prefactor_THz": 20.0, "log10_of_the_rate_per_second": {"r²SCAN": 3.4, "HSE06": -1.0, "DD-PBE0": -1.6, "HISS": -4.1, "HSE06, relaxed": -1.1}, "range_in_decades": 7.5}, "400 °C": {"prefactor_THz": 18.0, "log10_of_the_rate_per_second": {"r²SCAN": 5.6, "HSE06": 2.2, "DD-PBE0": 1.7, "HISS": -0.2, "HSE06, relaxed": 2.1}, "range_in_decades": 5.8}}, "notes": ["At the end, relaxing in HSE06 led to another structure, with a move of 0.6 Å, so that has no value."]}], "barriers_of_the_other_hops_that_were_found,_in_r²SCAN_at_the_lower_cutoff_eV": [1.36, 1.43, 1.59, 1.93, 2.14, 2.17], "notes": ["In r²SCAN, HSE06, DD-PBE0, HISS and relaxed HSE06, another charge's lowest form lies under the top of every hop that was found, so it may sooner change its charge in a film that has free electrons. Doing so in place may take more."]}], "note_on_the_runs": "A run of rough relaxations has up to four, with the time of all and the steps of the longest.", "run_times": ["rough r²SCAN relaxations of a search, in our DFT code, 15 runs (169 atoms): 394 to 1,977 s each on 4 vCPUs (AMD EPYC, Intel Xeon).", "rough r²SCAN bands, with their saddles and descents, in our DFT code, 31 runs (169 atoms): 308 to 11,299 s each on 4 vCPUs (AMD EPYC, Intel Xeon).", "r²SCAN saddle search and single point, in our DFT code, 3 runs (169 atoms): 611 to 1,022 s each on 8 vCPUs (Intel Xeon).", "single points in HSE06, DD-PBE0, HISS, with the search for lower states, in our DFT code, 6 runs (169 atoms): 39 to 59 s each on one H100.", "HSE06 saddle search and single point, in our DFT code, 3 runs (169 atoms): 39 to 56 s each on one H100.", "r²SCAN relaxation and single point, in our DFT code, 3 runs (169 atoms): 218 to 664 s each on 8 vCPUs (AMD EPYC, Intel Xeon).", "HSE06 relaxation and single point, in our DFT code, 3 runs (169 atoms): 24 to 35 s each on one H100.", "the whole cell's rough r²SCAN force constants, by finite differences, in our DFT code, 7 runs (169 atoms): 178 to 201 s each on one H100.", "single points in r²SCAN, HSE06, DD-PBE0, HISS, with the search for lower states, in our DFT code, 3 runs (169 atoms): 42 to 62 s each on one H100."]}